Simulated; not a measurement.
{"formula": "VIrB3", "space_group": "Cmcm", "property": "orbital make-up of the electronic states", "method": {"name": "r²SCAN, with Löwdin's projections of the states", "program": "our DFT code", "known_error": "In our tests on 61 crystals, our DFT code and VASP agreed within 0.05 eV on a centre and 1 point on a share nine times in ten, but another choice of orbitals often changes a share by 10 to 60% of itself, and typically moves a centre by 0.1 eV, or by 0.3 for an early metal's d and 0.7 for a metal's p."}, "notes": ["Our DFT code projects the states on free atoms' orbitals, made orthogonal by Löwdin's method, and our own script averages over energy, so counts and shares are approximate.", "A shell's centre is the mean energy of the middle 80% of its filled states, over all its element's atoms, and its marks are the means around their 10% and 90% points. Its count includes its share of the bonds, so a formally empty shell has one too.", "Energies are from the Fermi level, and states are counted down to −12 eV, or −17 for V 3d and B 2p. A shell may have gaps between its marks, so its centre is a mean and needn't be a level. Weight in a distant band can pull a mark far out, and the centre too.", "Densities of states are of both spins, and are converged to about 5%, except beside narrow peaks and in dips. Those at the Fermi level are averaged over about 0.1 eV, so beside a steep edge they take in its tail.", "The rest of the states lies in shells that aren't named, such as most elements' outer s, or in no orbital, as between the atoms. Most metals' empty p shells aren't projected on, so their neighbours' counts and shares take in part of that weight.", "These states are calculated without spin–orbit coupling, which would split Ir 5d."], "values": {"filled_shells": {"V 3d": {"electrons_per_atom": 3.9, "centre_eV": -3.01, "lower_mark_eV": -7.5, "upper_mark_eV": -0.4}, "Ir 5d": {"electrons_per_atom": 7.7, "centre_eV": -4.36, "lower_mark_eV": -8.1, "upper_mark_eV": -1.1}, "B 2p": {"electrons_per_atom": 2.6, "centre_eV": -6.36, "lower_mark_eV": -11.0, "upper_mark_eV": -2.7}}, "states_at_the_fermi_level_per_eV_per_atom": 0.31, "mean_states_per_eV_per_atom_in_ranges_from_the_fermi_level": {"−1.5 to 0 eV": 0.34, "−0.3 to 0 eV": 0.3, "0 to 0.3 eV": 0.28, "0 to 1.5 eV": 0.58}, "shares_at_the_fermi_level_percent": {"V 3d": 73, "Ir 5d": 17, "B 2p": 8, "the rest": 2}, "states_at_the_fermi_level_per_eV_per_atom_of_its_element": {"V 3d": 1.14, "Ir 5d": 0.26, "B 2p": 0.044}}, "structure": {"cell": {"a": 3.179, "b": 17.961, "c": 3.088}, "sites": [["V", "4c", 0, 0.071, 0.25], ["Ir", "4c", 0, 0.7998, 0.25], ["B", "4c", 0, 0.3807, 0.25], ["B", "4c", 0, 0.4766, 0.25], ["B", "4c", 0, 0.6742, 0.25]], "relaxed_in": "r²SCAN", "starting_structure": "a guess, made by putting other elements into another crystal's structure, and relaxing or resizing it with learned potentials"}, "ground_state": {"method": "r²SCAN", "program": "our DFT code", "energy_above_hull_meV_per_atom": 102, "magnetic_order": "none"}, "notes_on_the_results": {"notes": ["Within 1.5 eV of the Fermi level the density of states, per eV and atom and averaged over about 0.1 eV, is highest (0.99) at +1.10 eV. Within 1.5 eV of the Fermi level it is lowest (0.25) at −1.35 eV."]}, "run_times": {"this_property": ["Our DFT code, r²SCAN single point with density of states (10 atoms, 1,452 k-points, 21×21×21 k-mesh for the density of states): 53 s on 16 vCPUs (Intel Xeon)."]}}